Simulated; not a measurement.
{"formula": "AcAg2", "space_group": "P6/mmm", "property": "orbital make-up of the electronic states", "method": {"name": "r²SCAN, with Löwdin's projections of the states", "program": "our DFT code", "known_error": "In our tests on 61 crystals, our DFT code and VASP agreed within 0.05 eV on a centre and 1 point on a share nine times in ten, but another choice of orbitals often changes a share by 10 to 60% of itself, and typically moves a centre by 0.1 eV, or by 0.3 for an early metal's d and 0.7 for a metal's p."}, "notes": ["Our DFT code projects the states on free atoms' orbitals, made orthogonal by Löwdin's method, and our own script averages over energy, so counts and shares are approximate.", "A shell's centre is the mean energy of the middle 80% of its filled states, over all its element's atoms, and its marks are the means around their 10% and 90% points. Its count includes its share of the bonds, so a formally empty shell has one too.", "Energies are from the Fermi level, and states are counted down to −12 eV, or −17 for Ac 6d. A shell may have gaps between its marks, so its centre is a mean and needn't be a level. Weight in a distant band can pull a mark far out, and the centre too.", "Densities of states are of both spins, and are converged to about 5%, except beside narrow peaks and in dips. Those at the Fermi level are averaged over about 0.1 eV, so beside a steep edge they take in its tail.", "The rest of the states lies in shells that aren't named, such as most elements' outer s, or in no orbital, as between the atoms. Most metals' empty p shells aren't projected on, so their neighbours' counts and shares take in part of that weight.", "The d shell of Ac is wide enough to take in part of the neighbours' states, so its weight in the filled states and at the Fermi level can be too high.", "The f shell of Ac is empty in the free atom, so its count is mixed in from other states, and its weight in the filled states and at the Fermi level depends much on the projection.", "The values leave out spin–orbit coupling."], "values": {"filled_shells": {"Ac 6d": {"electrons_per_atom": 2.3, "centre_eV": -2.23, "lower_mark_eV": -5.5, "upper_mark_eV": -0.2}, "Ac 5f": {"electrons_per_atom": 0.3, "centre_eV": -2.51, "lower_mark_eV": -5.7, "upper_mark_eV": -0.2}, "Ag 4d": {"electrons_per_atom": 9.8, "centre_eV": -5.11, "lower_mark_eV": -5.9, "upper_mark_eV": -4.3}}, "states_at_the_fermi_level_per_eV_per_atom": 0.54, "mean_states_per_eV_per_atom_in_ranges_from_the_fermi_level": {"−1.5 to 0 eV": 0.42, "−0.3 to 0 eV": 0.65, "0 to 0.3 eV": 0.52, "0 to 1.5 eV": 0.82}, "shares_at_the_fermi_level_percent": {"Ac 6d": 58, "Ac 5f": 9, "Ag 4d": 4, "the rest": 29}, "states_at_the_fermi_level_per_eV_per_atom_of_its_element": {"Ac 6d": 0.94, "Ac 5f": 0.15, "Ag 4d": 0.033}}, "structure": {"cell": {"a": 4.812, "c": 4.059}, "sites": [["Ac", "1a", 0, 0, 0], ["Ag", "2d", "1/3", "2/3", 0.5]], "relaxed_in": "r²SCAN", "starting_structure": "a guess, made by putting other elements into another crystal's structure, and relaxing or resizing it with learned potentials"}, "ground_state": {"method": "r²SCAN", "program": "our DFT code", "energy_above_hull_meV_per_atom": 0, "magnetic_order": "none"}, "notes_on_the_results": {"notes": ["Within 1.5 eV of the Fermi level the density of states, per eV and atom and averaged over about 0.1 eV, is highest (1.44) at +0.95 eV. It stays above half of that from +0.43 to +1.23 eV. Within 1.5 eV of the Fermi level it is lowest (0.23) at −0.80 eV."]}, "run_times": {"this_property": ["Our DFT code, r²SCAN single point with density of states (3 atoms, 9×9×9 k-mesh, 16×16×16 k-mesh for the density of states): 31 s on 4 vCPUs (Intel Xeon)."]}}